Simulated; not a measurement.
{"formula": "Ta4Nb7", "space_group": "P-1", "property": "plasma frequency and Fermi velocity", "method": {"name": "r²SCAN", "program": "The DFT code and BoltzTraP2 26.3.1", "known_error": "In our tests on 28 metals, its plasma frequencies missed the measured ones by 13% in the median and were mostly too high, most of all in the magnets Fe and FeSn, at 1.7 and 2.6 times the measured."}, "notes": ["The sums over the Fermi surface are at 300 K, without spin–orbit coupling. The plasma frequency is Drude's, unscreened. All electrons are taken to have one mean free path λ, which isn't calculated. Correlations that make electrons heavier are left out."], "caution": "Some of these results are doubtful; see the notes after them.", "structure": {"cell": {"a": 2.87, "b": 7.194, "c": 9.759, "alpha": 92.16, "beta": 95.65, "gamma": 97.67}, "sites": [["Ta", "2i", 0.0994, 0.8193, 0.4547], ["Ta", "2i", 0.1881, 0.6358, 0.9094], ["Nb", "1a", 0, 0, 0], ["Nb", "2i", 0.2899, 0.4549, 0.3634], ["Nb", "2i", 0.3691, 0.273, 0.8179], ["Nb", "2i", 0.4487, 0.0916, 0.2728]], "relaxed_in": "r²SCAN", "starting_structure": "a guess, made by putting other elements into another crystal's structure, and relaxing or resizing it with learned potentials"}, "values": {"plasma_frequency_eV": 6.55, "rms_fermi_velocity_1e5_m_per_s": 4.75, "resistivity_times_mean_free_path_1e-16_ohm_m2": 5.97, "lowest_plasma_frequency_eV": 6.36, "highest_plasma_frequency_eV": 6.72, "resistivity_times_mean_free_path_along_best_axis_1e-16_ohm_m2": 5.68, "resistivity_times_mean_free_path_along_worst_axis_1e-16_ohm_m2": 6.24}, "ground_state": {"method": "r²SCAN", "program": "dft", "energy_above_hull_meV_per_atom": 4, "magnetic_order": "none"}, "notes_on_the_results": {"notes": ["The plasma frequency is 6.72 eV at 25° from [1−10], 6.57 at 16° from [10−1] and 6.36 at 32° from the normal to the bc plane, with a root mean square of 6.55. On their own k-mesh, these sums have 1.31 states per eV and atom at the Fermi level.", "The resistivity times λ is 5.68 × 10⁻¹⁶ Ω m² at 26° from [1−10], 6.00 at 13° from c and 6.24 at 25° from [110], with a harmonic mean of 5.97.", "These figures aren't quite converged: between the two densest k-meshes that were used, the lowest, the middle and the highest plasma frequency differ by 0.37, 0.39 and 0.41 eV, and their root mean square by 6%.", "A check of the slopes at some points suggests that the interpolation makes the plasma frequency about 6% too low."]}, "run_times": {"this_property": ["r²SCAN single point with band energies, 24 runs (11 atoms, 252 k-points): from 19 s (bands at 320 k-points) to 41 s (bands at 1,127 k-points) on 16 vCPUs (AMD EPYC), summing to 13 min.", "BoltzTraP2, band interpolation and Boltzmann transport, 3 runs (11 atoms, 14 bands): from 6 s (196 irreducible k-points) to 16 s (1,540 irreducible k-points) on 4 vCPUs (AMD EPYC), summing to 31 s.", "BoltzTraP2, band interpolation and Boltzmann transport, 2 runs (11 atoms, 14 bands): 53 s (4,510 irreducible k-points) and 9.0 min (13,730 irreducible k-points) on 32 vCPUs.", "Together these used 8.9 vCPU-hours."]}}